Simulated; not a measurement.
{"film": "amorphous In–Ga–Zn oxide (In:Ga:Zn = 1:2:1)", "defect": "one H in an oxygen vacancy", "series": "Single H atoms in oxygen vacancies in amorphous In–Ga–Zn oxide (In:Ga:Zn = 1:2:1), from site to site", "method": "Plane-wave PAW DFT in our DFT code, at the one k-point (¼, ¼, ¼) and at the film's own fixed lattice. r²SCAN found the structures, with the middle of a smooth cutoff at 330 eV in the searches and then at 540 eV. HSE06, DD-PBE0 and HISS are single points at those structures, at 510 eV. DD-PBE0 has 1/ε∞ = 0.287 of exact exchange, by the film's calculated ε∞, and HISS is a double range-separated hybrid. An even number of electrons was relaxed without spin, and then tested for a lower magnetic state in r²SCAN, but in the hybrids only at saddles with a narrow gap. \"HSE06, relaxed\" is no single point, but has each structure converged again in HSE06. At each charge DFT relaxed starting structures about the site, and for a full shell that stayed there a learned potential proposed more. The lowest form at the site was taken, which needn't be the lowest in the cell. Where hops were searched, it then settled, step by step, into any lower minimum that it reaches with its electrons kept, either over less than 0.2 eV or, if that minimum is no hop away, by a way no higher than its lowest hop. Values are for the settled form unless they say otherwise. Only forms with the H on metal were searched, and a hydroxyl beside trapped electrons may lie lower. Further electrons count as the defect's if a metal within 4.2 Å of the H has a good share of them, so their trap may be a new bond beside it. Some starts at −1 moved metals or an O by 1 to 3 Å to make room for one, and how fast such a form arises is unknown. The learned potential followed up only the first round of those starts, and only where that gave a new or lower form. A hop moves an O or H by over 1.5 Å to another site, or changes what an H is bonded to. It keeps any trapped electrons at every minimum and saddle on its way, and in r²SCAN has a barrier back of at least 0.15 eV. Its barrier is r²SCAN's highest saddle over the start, with no zero-point energy or correction for images. Where it has several, those within 0.1 eV of that one were tested too, and some lower ones, as where its prefactor is large. Its rate adds the waiting time over any of them that lengthens the wait by a quarter or more in some method. An untested one may still be the slowest. A rate is along that one way, and counts no time in any minimum but the start. A hop's end may fall further. A single hop may be undone, so these aren't the activation energies of diffusion. Climbing-image nudged elastic bands (NEBs) ran towards the likeliest neighbouring minima. A saddle was sought at each hump, and any that converged was relaxed down both sides, until saddles, or NEBs with no hump, joined the two ends, or a few rounds had run. The lowest hops found are given, with each sort of end in turn. Rates are from harmonic transition-state theory with quantum modes and no thermal expansion, times Skodje and Truhlar's tunnelling factor for a parabolic barrier. A prefactor is one saddle's rate divided by exp(−barrier/kT), so it includes the zero-point energy, which the barrier leaves out. Every method's rate has r²SCAN's prefactor, in which any other mode within 15 cm⁻¹ of zero counts as 15. The modes are the whole cell's, at the lower cutoff. Structures and charges are r²SCAN's. In, Ga and Zn count as bonded to O within 2.65, 2.35 and 2.5 Å, and to H within 2.45, 2.2 and 2.25. A bond to O is broken or made if it passes that by 0.15 Å on both sides. Coordinates are in Å from the O, the vacant site, the H or the middle of two H.", "film's_making": "The film is modelled by 8 cubic, periodic and stoichiometric cells of 171 atoms, with no surface and no hydrogen of their own. A learned potential cooled each from a melt, at 10 K/ps from 1,900 to 700 K, at no pressure. r²SCAN relaxed the cells to zero pressure, though a cube keeps a shear stress of about 1 GPa, and aged them: it put a vacancy (neutral, and +2) or a proton at each O, or a hydride beside each metal atom, relaxed, undid that and relaxed again, and kept any form that was over 0.04 eV lower with no O–O or metal–metal bond. A wider search can still find lower ones. A sputtered or ALD film isn't made so, and its structure may differ.", "known_errors": "At 34 sites r²SCAN's search was repeated with twice the effort and another seed. Of their 50 lowest barriers, 37 stayed within 0.05 eV. The rest moved by a median of 24%, and three several-fold, mostly as the defect began in another form. At the full cutoff and with opposite finite differences, 12 hops' r²SCAN prefactors moved by 0.08 of a decade (root mean square; 20%), but the harmonic approximation itself wasn't tested. Converged again in cells eight times as large, in r²SCAN at the lower cutoff, 61 barriers moved by 0.10 eV (root mean square; 12% of their mean), and most where the defect rearranges the film widely. Nine more had saddles whose filled level lay over r²SCAN's conduction edge or within 0.3 eV of it, and at least four of those ionised. Even with their electrons kept at the defect, the nine fell by 25% on average (17% in HSE06 at those structures), and two by over 75%. At the same structures, 31 r²SCAN barriers differed in VASP by 0.05 eV (root mean square; 6%). Against the RPA at the same structures, 36 barriers of defects with H were on average 12% lower in r²SCAN, and 7 to 8% in HSE06 and DD-PBE0, while HISS's scattered by 12%. For 24 of bare vacancies, the root mean square difference was 5% in HSE06 and DD-PBE0, 10% in r²SCAN and 14% in HISS.", "lab_check": "We found no measured barrier or rate that is known to be this defect's, so these values are unchecked. Models of films' anneals and transistors' drift that were built on like calculations have missed their tests against measurements.", "cell": {"atoms": "In18 Ga36 Zn18 O99", "side_Å": 12.93, "film's_density_g/cm³": 5.66}, "site": "cell 8, site 91 (InZn2), an O that was chosen at random, apart from its cell's others", "charges": [{"charge": "+1", "start": {"vacant_O_site_in_the_perfect_film": {"its_metals_(and_how_many_O_each_has)": "Zn at 1.87 Å (4 O), Zn at 1.91 Å (4 O), In at 1.99 Å (5 O)", "Bader_charge_e": -1.25, "electron's_potential_energy_over_the_mean_at_O_eV": 0.3}, "hydrogen_is": "H on metal", "hydrogen": [{"nearest_O_Å": 2.686, "its_metals": "Zn at 1.66 Å (3 O), In at 1.87 Å (5 O)", "Bader_charge_e": -0.44}]}, "search": "49 relaxations at neighbouring places, 41 NEBs and 49 saddles", "hops": [{"hop": "from H on metal to a hydroxyl", "saddles_on_the_way": 4, "H_moves_Å": [2.01], "film's_change": {"furthest_move": "O by 1.04 Å", "move_over_0.5_Å": "5 O, 1 In and 3 Zn", "bonds_broken": "3 In–O, 1 Ga–O and 3 Zn–O", "bonds_made": "3 In–O, 1 Ga–O and 4 Zn–O"}, "saddle": {"its_unstable_mode_moves_most": "H", "hydrogen": [{"nearest_O_Å": 1.409, "next_O_Å": 2.66, "between_those_O_Å": 3.05, "nearest_O's_metals": "Ga at 1.95 Å (5 O), In at 2.16 Å (5 O), In at 2.25 Å (6 O), Zn at 2.46 Å (4 O)", "its_metals": "Zn at 1.81 Å (4 O), In at 2.05 Å (4 O)", "Bader_charge_e": -0.04}], "atoms_within_3.5_Å_of_the_moving_H_xyz": "H 0.00 0.00 0.00; O -0.37 0.14 1.35; Zn -1.06 1.28 -0.72; In 1.18 -0.96 -1.36; O 1.95 -1.70 0.61; In 0.29 -1.91 2.00; Ga -2.24 -0.05 1.87; O -0.94 -2.84 0.54; O -2.47 1.63 0.71; In 0.93 1.30 2.63; O -0.26 2.94 -1.17; Zn -1.62 -0.75 -2.78; O -2.56 0.82 -1.99; O -3.25 -0.85 0.50; O 2.49 1.91 1.42", "imaginary_wavenumber_cm⁻¹": 1219}, "end": {"hydrogen_is": "a hydroxyl", "hydrogen": [{"nearest_O_Å": 0.983, "next_O_Å": 2.61, "between_those_O_Å": 2.64, "nearest_O's_metals": "Ga at 1.98 Å (5 O), In at 2.21 Å (5 O), In at 2.26 Å (6 O)", "Bader_charge_e": 0.51}], "trapped_electrons": {"of_the_highest_filled_level": "In with 4 O has 16% (and gains 0.61 e), Zn with 3 O has 16% (and gains 0.49 e)", "closest_of_those_metals": "In–Zn at 2.90 Å, against 3.52 in the perfect film"}}, "end_over_the_start_eV": {"r²SCAN": 0.43, "HSE06": 0.39, "DD-PBE0": 0.42, "HISS": 0.57, "HSE06, relaxed": 0.36}, "barrier_eV": {"r²SCAN": 1.14, "HSE06": 1.11, "DD-PBE0": 1.14, "HISS": 1.22, "HSE06, relaxed": 1.11}, "barrier's_range_across_methods": {"eV": 0.11, "percent_of_their_mean": 9}, "zero-point_change_eV": -0.06, "rates": {"100 °C": {"prefactor_THz": 1100.0, "log10_of_the_rate_per_second": {"r²SCAN": -0.3, "HSE06": 0.0, "DD-PBE0": -0.3, "HISS": -1.4, "HSE06, relaxed": 0.1}, "range_in_decades": 1.5, "H's_rate_over_D's": 3.7}, "250 °C": {"prefactor_THz": 450.0, "log10_of_the_rate_per_second": {"r²SCAN": 3.7, "HSE06": 3.9, "DD-PBE0": 3.7, "HISS": 2.9, "HSE06, relaxed": 4.0}, "range_in_decades": 1.0, "H's_rate_over_D's": 2.2}, "400 °C": {"prefactor_THz": 320.0, "log10_of_the_rate_per_second": {"r²SCAN": 6.0, "HSE06": 6.2, "DD-PBE0": 6.0, "HISS": 5.4, "HSE06, relaxed": 6.2}, "range_in_decades": 0.8, "H's_rate_over_D's": 1.8}}}, {"hop": "from H on metal to a hydroxyl", "saddles_on_the_way": 5, "H_moves_Å": [3.34], "film's_change": {"furthest_move": "O by 1.08 Å", "move_over_0.5_Å": "8 O, 1 In, 3 Zn and 1 Ga", "bonds_broken": "3 In–O and 4 Zn–O", "bonds_made": "3 In–O, 1 Ga–O and 4 Zn–O"}, "saddle": {"its_unstable_mode_moves_most": "H", "hydrogen": [{"nearest_O_Å": 1.614, "its_metals": "In at 1.99 Å (4 O), Zn at 2.02 Å (3 O)", "Bader_charge_e": -0.08}], "atoms_within_3.5_Å_of_the_moving_H_xyz": "H 0.00 0.00 0.00; O -0.22 -1.09 1.17; In 1.85 0.33 -0.65; Zn -0.98 0.91 -1.51; Ga 0.18 -2.71 0.37; O 0.24 1.87 2.09; O 0.23 -2.42 -1.50; In 0.96 -0.20 2.75; O 2.62 -0.09 1.36; O -2.57 0.83 1.36; Zn -0.37 3.00 0.54; O -2.21 -0.46 -2.13; O 1.70 -0.11 -2.87; O -1.89 2.58 -0.98; O 2.92 -1.59 -1.08", "imaginary_wavenumber_cm⁻¹": 1124}, "end": {"hydrogen_is": "a hydroxyl", "hydrogen": [{"nearest_O_Å": 0.973, "next_O_Å": 2.13, "between_those_O_Å": 2.95, "nearest_O's_metals": "Ga at 1.90 Å (4 O), In at 2.24 Å (6 O)", "Bader_charge_e": 0.61}], "trapped_electrons": {"of_the_highest_filled_level": "In with 4 O has 20% (and gains 0.71 e), Zn with 3 O has 13% (and gains 0.32 e), Zn with 4 O has 8% (and gains 0.18 e)", "closest_of_those_metals": "Zn–Zn at 2.80 Å, against 3.04 in the perfect film"}}, "end_over_the_start_eV": {"r²SCAN": -0.45, "HSE06": -0.53, "DD-PBE0": -0.49, "HISS": -0.31, "HSE06, relaxed": -0.54}, "barrier_eV": {"r²SCAN": 1.29, "HSE06": 1.36, "DD-PBE0": 1.43, "HISS": 1.7, "HSE06, relaxed": 1.35}, "barrier's_range_across_methods": {"eV": 0.41, "percent_of_their_mean": 29}, "zero-point_change_eV": -0.13, "rates": {"100 °C": {"prefactor_THz": 2600.0, "log10_of_the_rate_per_second": {"r²SCAN": -2.0, "HSE06": -2.9, "DD-PBE0": -3.9, "HISS": -7.5, "HSE06, relaxed": -2.9}, "range_in_decades": 5.5, "H's_rate_over_D's": 3.3}, "250 °C": {"prefactor_THz": 810.0, "log10_of_the_rate_per_second": {"r²SCAN": 2.5, "HSE06": 1.8, "DD-PBE0": 1.1, "HISS": -1.4, "HSE06, relaxed": 1.9}, "range_in_decades": 3.9, "H's_rate_over_D's": 2.1}, "400 °C": {"prefactor_THz": 510.0, "log10_of_the_rate_per_second": {"r²SCAN": 5.1, "HSE06": 4.5, "DD-PBE0": 4.0, "HISS": 2.0, "HSE06, relaxed": 4.6}, "range_in_decades": 3.1, "H's_rate_over_D's": 1.8}}}, {"hop": "H moves among the metals", "saddles_on_the_way": 2, "H_moves_Å": [3.28], "film's_change": {"furthest_move": "O by 0.79 Å", "move_over_0.5_Å": "2 O, 1 Zn and 1 In", "bonds_broken": "1 In–O and 1 Zn–O", "bonds_made": "1 In–O and 2 Zn–O"}, "saddle": {"its_unstable_mode_moves_most": "H", "hydrogen": [{"nearest_O_Å": 2.346, "its_metals": "Ga at 1.66 Å (4 O), Zn at 2.21 Å (4 O)", "Bader_charge_e": -0.44}], "atoms_within_3.5_Å_of_the_moving_H_xyz": "H 0.00 0.00 0.00; Ga 1.03 1.30 0.02; Zn -1.02 0.16 1.96; O 0.00 1.72 1.59; O 2.15 0.26 -1.18; Zn -1.59 -1.87 -0.32; O -2.51 -0.38 0.55; O 0.12 -2.63 -0.65; In 1.32 -2.76 1.02; O -1.65 -1.48 -2.41; Ga 1.46 0.44 -2.89; O 2.65 1.68 1.00; O -0.20 1.12 -3.25; O 1.51 2.95 -0.99", "imaginary_wavenumber_cm⁻¹": 282}, "end": {"hydrogen_is": "H on metal", "hydrogen": [{"nearest_O_Å": 2.552, "its_metals": "Ga at 1.57 Å (4 O)", "Bader_charge_e": -0.4}]}, "end_over_the_start_eV": {"r²SCAN": 1.06, "HSE06": 1.06, "DD-PBE0": 1.05, "HISS": 1.04, "HSE06, relaxed": 1.05}, "barrier_eV": {"r²SCAN": 1.44, "HSE06": 1.46, "DD-PBE0": 1.46, "HISS": 1.51, "HSE06, relaxed": 1.45}, "barrier's_range_across_methods": {"eV": 0.06, "percent_of_their_mean": 4}, "zero-point_change_eV": -0.04, "rates": {"100 °C": {"prefactor_THz": 93.0, "log10_of_the_rate_per_second": {"r²SCAN": -5.5, "HSE06": -5.7, "DD-PBE0": -5.8, "HISS": -6.4, "HSE06, relaxed": -5.7}, "range_in_decades": 0.9, "H's_rate_over_D's": 1.4}, "250 °C": {"prefactor_THz": 84.0, "log10_of_the_rate_per_second": {"r²SCAN": 0.0, "HSE06": -0.1, "DD-PBE0": -0.2, "HISS": -0.6, "HSE06, relaxed": -0.1}, "range_in_decades": 0.6, "H's_rate_over_D's": 1.3}, "400 °C": {"prefactor_THz": 80.0, "log10_of_the_rate_per_second": {"r²SCAN": 3.1, "HSE06": 3.0, "DD-PBE0": 2.9, "HISS": 2.6, "HSE06, relaxed": 3.0}, "range_in_decades": 0.5, "H's_rate_over_D's": 1.3}}}]}], "note_on_the_runs": "A run of rough relaxations has up to four, with the time of all and the steps of the longest.", "run_times": ["rough r²SCAN relaxations of a search, in our DFT code, 16 runs (171 atoms): 274 to 652 s each on 8 vCPUs (AMD EPYC).", "rough r²SCAN bands, with their saddles and descents, in our DFT code, 41 runs (171 atoms): 164 to 1,956 s each on 8 vCPUs (AMD EPYC).", "r²SCAN saddle search and single point, in our DFT code, 3 runs (171 atoms): 314 to 379 s each on 8 vCPUs (AMD EPYC).", "single points in HSE06, DD-PBE0, HISS, with the search for lower states, in our DFT code, 6 runs (171 atoms): 38 to 54 s each on one H200.", "HSE06 saddle search and single point, in our DFT code, 3 runs (171 atoms): 26 to 31 s each on one H200.", "r²SCAN relaxation and single point, in our DFT code, 3 runs (171 atoms): 198 to 259 s each on 8 vCPUs (AMD EPYC).", "HSE06 relaxation and single point, in our DFT code, 3 runs (171 atoms): 22 to 33 s each on one H200.", "the whole cell's rough r²SCAN force constants, by finite differences, in our DFT code, 4 runs (171 atoms): 171 to 204 s each on one H200."]}